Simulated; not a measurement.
{"material": "Fm-3m Au(111) on P-1 Te₃SeO₈(001)", "family": "metals on semiconductors and insulators", "design": {"substrate": "Te3SeO8", "film": "Au", "fit": 1}, "method": "One abrupt interface between two stoichiometric slabs in vacuum, at 0 K, with the film strained to the substrate. Indices are on the axes of each space group's standard setting. Each crystal was relaxed beforehand in r²SCAN+rVV10 in VASP. The learned potential PET-MAD ranked its faces and endings, and with D3 chose the arrangement, and but for magnetic metals and some other magnets set the film's thinning and inner displacements and each slab's far face, which DFT holds as they are. r²SCAN+rVV10 in our DFT code (PAW, 480 eV, dipole correction) relaxed up to 6 Å on each side of the interface, and the same atoms of each slab alone, for up to three pairs of endings. The values are those of the pair with the highest work of separation less the cost of its two cuts, which is the potential's less what the bare slabs gain in DFT. Band edges are those of the unstrained bulk crystals in HSE06, plus any spin–orbit shift from r²SCAN in VASP, lined up by the atoms' potentials in each slab's middle, and followed to the interface along any field there.", "check_against_measurements": {"summary": "The barriers were compared with published measurements on 249 pairs, whatever face was measured and with a pair's two barriers related by its measured gap, and were 0.45 eV off for electrons and 0.53 for holes (root mean square), with the largest misses on wide gaps. Their differences between two substrates under one metal beat predicting none, though for electrons only narrowly without the gaps of over 5 eV, but those between two metals on one substrate didn't: they were 0.44 eV off against 0.38, though 70% of those measured at 0.2 eV or more had the right sign. The works were compared with those of 62 pairs, mostly from liquid drops on ceramics or glass and then raised by 28% (the median by which the solid metals' calculated surface energies exceed their liquids' measured surface tensions), and were 0.76 J/m² too high on average, most of all on nitrides, SiC and diamond, and their differences were worse than predicting none (1.04 against 0.54 J/m²). The dipole is unchecked. Where two metals' barriers were calculated to differ by 0.65 eV or more, the measured difference was typically a third of that, so a ranking of metals is the calculation's, and may not hold in real contacts. The 25 electron barriers that were calculated at 0.6 eV or less, with 1.5 eV or more for holes, were 0.5 eV too low on average. About a fifth of the library was added after this comparison: most of its magnets, ordered alloys and semimetals, every crystal of over 24 atoms, and those with Pr, Nd or a noble gas. Eleven electron barriers with those metals, seven of them Cr's, were then 0.77 eV off, or 0.43 without Cr on BN, which was 2.2 eV too low. Three more were stopped unfinished.", "properties": {"electron barrier": {"bar": "missed, with an error in a change of substrate of 0.63 eV, against a bar of 0.40 and 1.31 for predicting no change", "least_change_taken_as_resolved": "0.65 eV"}, "hole barrier": {"bar": "missed, with an error in a change of substrate of 0.80 eV, against a bar of 0.40 and 1.71 for predicting no change", "least_change_taken_as_resolved": "0.8 eV"}}, "failed": {"a barrier's change between two metals on one substrate": "an error of 0.44 eV, against a bar of 0.40 and 0.38 for predicting no change", "work of separation": "an error in a change of 1.04 J/m², against a bar of 0.45 and 0.54 for predicting no change"}}, "warnings": ["Nothing tests how far the two crystals would react in time, or whether this interface could be grown. Other faces, endings or oxygen contents can give very different values."], "caution": "Some of these results are doubtful; see the notes after them.", "substrate": {"formula": "Te3SeO8", "space_group": "P-1", "lattice_lengths_A": [4.82, 6.884, 11.48], "face": "(001)", "cells_in_the_ending": 1, "outer_planes_before_relaxing": "SeO, O at 0.8 Å, TeO₂ at 1.5 Å, TeO₂ at 2.8 Å", "on_the_relaxed_bare_face": "each element's outermost atom lies at a depth of 0.0 Å for O, 0.2 Å for Se and 1.3 Å for Te", "hse06_gap_eV": 3.92, "r2scan_rvv10_gap_without_spin_orbit_coupling_eV": 3.23, "spin_orbit_coupling_included": true, "bare_ionisation_energy_eV": 6.85, "bare_electron_affinity_eV": 2.94}, "film": {"formula": "Au", "space_group": "Fm-3m", "lattice_lengths_A": [4.112, 4.112, 4.112], "face": "(111)", "cells_in_the_ending": 1, "outer_planes_before_relaxing": "Au, Au at 2.4 Å", "note": "The lattice lengths are the unstrained crystal's, and the bare levels the strained film's.", "bare_work_function_eV": 5.29}, "fit": "13 cells of Au(111) on 3 of Te₃SeO₈(001), with [1-21] along [100], in 93.4 Å² and 209 atoms; the film is strained by +2.6% and −4.3% in the plane and +1.2% along its normal", "values": {"electron_barrier_eV": 1.62, "hole_barrier_eV": 2.3, "work_of_separation_J_per_m2": 0.4, "shortest_distance_across_A": 2.74, "interface_dipole_eV": 0.74}, "standard_errors": {}, "definitions": {"electron_barrier_eV": "The substrate's conduction edge less the Fermi level.", "hole_barrier_eV": "The Fermi level less the substrate's valence edge.", "work_of_separation_J_per_m2": "The energy to part the interface into two relaxed slabs, with the film still strained.", "shortest_distance_across_A": "The shortest distance between an atom of the substrate and one of the film.", "interface_dipole_eV": "How far joining raises the film's levels against the substrate's, from where a common vacuum level puts them."}, "search": ["the learned potential PET-MAD, with D3's dispersion, relaxed 32 placings, and has a work of separation of 0.34 J/m² for this one", "Te₃SeO₈ ends, before relaxing and in one cell of its face, in SeO, O at 0.8 Å, TeO₂ at 1.5 Å, TeO₂ at 2.8 Å"], "other_endings": [], "bonding": "shortest distance across 2.74 Å (Au–O, the film's atom first); contacts within 1.17 times their covalent radii and 0.7 Å of both atoms' shortest: none", "structure": {"cell_A": [[4.82, 0.0, 0.0], [2.304, 19.385, 0.0], [0.0, 0.0, 48.0]], "symbols": "O Se O Te O O Te O O Te O O O O Te O O Te O O Te O Se O O Se O Te O O Te O O Te O O O O Te O O Te O O Te O Se O O Se O Te O O Te O O Te O O O O Te O O Te O O Te O Se O O Se O Te O O Te O O Te O O O O Te O O Te O O Te O Se O O Se O Te O O Te O O Te O O O O Te O O Te O O Te O Se O O Se O Te O O Te O O Te O O O O Te O O Te O O Te O Se O Au Au Au Au Au Au Au Au Au Au Au Au Au Au Au Au Au Au Au Au Au Au Au Au Au Au Au Au Au Au Au Au Au Au Au Au Au Au Au Au Au Au Au Au Au Au Au Au Au Au Au Au Au Au Au Au Au Au Au Au Au Au Au Au Au", "substrate_atoms": 144, "positions_from_the_learned_potential_A": [[1.8, 0.98, 7.45], [3.03, 2.13, 7.72], [2.15, 3.5, 8.28], [3.14, 6.08, 8.81], [4.73, 5.04, 8.86], [3.8, 1.57, 9.13], [0.9, 3.76, 10.1], [1.28, 0.81, 10.25], [2.18, 5.16, 10.36], [2.82, 1.0, 11.46], [2.34, 2.85, 11.5], [4.86, 4.71, 11.67], [1.69, 0.48, 12.93], [4.24, 2.31, 13.05], [3.73, 4.14, 13.13], [4.36, 0.02, 14.21], [5.27, 4.36, 14.31], [0.82, 1.39, 14.48], [2.76, 3.56, 15.44], [1.82, 0.09, 15.69], [0.97, 5.53, 15.74], [4.39, 1.63, 16.32], [3.5, 3.0, 16.87], [4.75, 4.16, 17.12], [1.99, 5.75, 18.63], [0.87, 0.44, 18.87], [4.79, 1.82, 19.42], [0.95, 4.38, 20.01], [2.55, 3.36, 20.06], [3.98, 6.35, 20.31], [3.54, 2.06, 21.26], [1.47, 5.55, 21.43], [4.83, 3.43, 21.53], [3.01, 5.77, 22.62], [4.94, 1.14, 22.7], [2.67, 2.97, 22.82], [1.88, 5.21, 24.08], [2.02, 0.59, 24.23], [1.53, 2.45, 24.28], [4.54, 4.74, 25.36], [3.08, 2.65, 25.47], [1.01, 6.13, 25.65], [0.57, 1.9, 26.54], [1.98, 4.83, 26.88], [3.6, 3.82, 26.92], [4.52, 6.34, 27.45], [1.28, 1.28, 27.96], [2.61, 2.33, 28.21], [4.17, 7.45, 7.45], [5.41, 8.59, 7.72], [4.52, 9.96, 8.28], [5.51, 12.54, 8.81], [2.29, 11.5, 8.86], [1.36, 8.03, 9.13], [3.28, 10.22, 10.1], [3.66, 7.27, 10.25], [4.56, 11.63, 10.36], [5.2, 7.46, 11.46], [4.71, 9.31, 11.5], [2.42, 11.17, 11.67], [4.07, 6.94, 12.93], [1.79, 8.77, 13.05], [1.29, 10.6, 13.13], [1.91, 6.48, 14.21], [2.82, 10.82, 14.31], [3.19, 7.85, 14.48], [5.13, 10.02, 15.44], [4.19, 6.55, 15.69], [3.34, 11.99, 15.74], [1.95, 8.09, 16.32], [5.87, 9.47, 16.87], [2.3, 10.62, 17.12], [4.37, 12.21, 18.63], [3.24, 6.9, 18.87], [2.34, 8.28, 19.42], [3.32, 10.84, 20.01], [4.92, 9.82, 20.06], [1.53, 12.81, 20.31], [1.1, 8.52, 21.26], [3.84, 12.02, 21.43], [2.38, 9.89, 21.53], [5.38, 12.23, 22.62], [2.5, 7.6, 22.7], [5.04, 9.43, 22.82], [4.24, 11.68, 24.08], [4.41, 7.05, 24.24], [3.91, 8.9, 24.29], [2.09, 11.2, 25.39], [5.45, 9.1, 25.5], [3.38, 12.61, 25.65], [2.95, 8.32, 26.58], [4.35, 11.3, 26.89], [5.96, 10.3, 26.93], [2.07, 12.82, 27.47], [3.65, 7.71, 28.0], [4.94, 8.81, 28.28], [1.73, 13.91, 7.45], [2.96, 15.05, 7.72], [2.08, 16.42, 8.28], [3.07, 19.0, 8.81], [4.66, 17.97, 8.86], [3.73, 14.49, 9.13], [5.65, 16.68, 10.1], [6.03, 13.73, 10.25], [6.93, 18.09, 10.36], [2.75, 13.93, 11.46], [2.27, 15.78, 11.5], [4.79, 17.63, 11.67], [1.62, 13.4, 12.93], [4.17, 15.23, 13.05], [3.66, 17.07, 13.13], [4.29, 12.94, 14.21], [5.2, 17.28, 14.31], [5.57, 14.31, 14.48], [2.69, 16.48, 15.44], [1.75, 13.01, 15.69], [5.72, 18.45, 15.74], [4.32, 14.55, 16.32], [3.43, 15.93, 16.87], [4.68, 17.08, 17.12], [6.74, 18.67, 18.63], [5.61, 13.37, 18.87], [4.72, 14.74, 19.42], [5.7, 17.3, 20.01], [2.48, 16.28, 20.06], [3.91, 19.27, 20.31], [3.47, 14.98, 21.26], [6.22, 18.48, 21.43], [4.75, 16.35, 21.53], [2.93, 18.69, 22.62], [4.87, 14.06, 22.7], [2.6, 15.89, 22.82], [6.62, 18.13, 24.07], [1.96, 13.51, 24.25], [6.29, 15.37, 24.29], [4.47, 17.66, 25.34], [3.02, 15.56, 25.49], [5.74, 19.07, 25.62], [5.32, 14.81, 26.6], [6.71, 17.75, 26.86], [3.53, 16.78, 26.91], [4.41, 19.27, 27.39], [6.05, 14.23, 28.01], [2.54, 15.31, 28.25], [4.65, 18.92, 40.55], [3.03, 18.92, 38.08], [1.51, 1.03, 35.68], [4.59, 18.93, 33.29], [2.95, 18.92, 30.83], [4.75, 1.02, 40.55], [3.12, 1.02, 38.08], [3.91, 2.52, 35.68], [4.7, 1.03, 33.29], [3.06, 1.03, 30.88], [4.73, 4.01, 40.55], [3.11, 4.01, 38.08], [3.89, 5.5, 35.68], [4.67, 4.03, 33.29], [3.03, 4.05, 30.82], [2.33, 2.52, 40.55], [0.71, 2.52, 38.08], [1.49, 4.01, 35.68], [2.28, 2.54, 33.29], [0.62, 2.57, 30.88], [4.71, 6.99, 40.55], [3.09, 6.99, 38.08], [3.88, 8.49, 35.68], [4.66, 7.0, 33.26], [3.01, 6.99, 30.84], [2.31, 5.5, 40.55], [0.69, 5.5, 38.08], [1.48, 7.0, 35.68], [2.25, 5.51, 33.28], [5.44, 5.5, 30.79], [4.7, 9.97, 40.55], [3.08, 9.97, 38.08], [3.86, 11.47, 35.68], [4.64, 9.98, 33.29], [3.0, 10.03, 30.85], [2.3, 8.48, 40.55], [5.49, 8.48, 38.08], [1.46, 9.98, 35.68], [2.24, 8.49, 33.26], [5.44, 8.52, 30.86], [4.68, 12.95, 40.55], [3.06, 12.95, 38.08], [3.85, 14.45, 35.68], [4.63, 12.96, 33.29], [2.99, 12.94, 30.85], [2.28, 11.46, 40.55], [5.48, 11.46, 38.08], [6.26, 12.96, 35.68], [2.22, 11.48, 33.3], [5.4, 11.48, 30.82], [4.67, 15.94, 40.55], [3.04, 15.94, 38.08], [3.83, 17.43, 35.68], [4.61, 15.95, 33.27], [2.96, 15.98, 30.84], [2.26, 14.44, 40.55], [5.46, 14.45, 38.08], [6.25, 15.94, 35.68], [2.21, 14.46, 33.27], [5.37, 14.46, 30.87], [2.25, 17.43, 40.55], [5.44, 17.43, 38.08], [6.23, 18.92, 35.68], [2.19, 17.43, 33.28], [5.37, 17.47, 30.8]], "relaxed_positions_A": [[1.8, 0.98, 7.45], [3.03, 2.13, 7.72], [2.15, 3.5, 8.28], [3.14, 6.08, 8.81], [4.73, 5.04, 8.86], [3.8, 1.57, 9.13], [0.9, 3.76, 10.1], [1.28, 0.81, 10.25], [2.18, 5.16, 10.36], [2.82, 1.0, 11.46], [2.34, 2.85, 11.5], [4.86, 4.71, 11.67], [1.69, 0.48, 12.93], [4.24, 2.31, 13.05], [3.73, 4.14, 13.13], [4.36, 0.02, 14.21], [5.27, 4.36, 14.31], [0.82, 1.39, 14.48], [2.76, 3.56, 15.44], [1.82, 0.09, 15.69], [0.97, 5.53, 15.74], [4.39, 1.63, 16.32], [3.5, 3.0, 16.87], [4.75, 4.16, 17.12], [1.99, 5.75, 18.63], [0.87, 0.44, 18.87], [4.79, 1.82, 19.42], [0.95, 4.38, 20.01], [2.55, 3.36, 20.06], [3.98, 6.35, 20.31], [3.54, 2.06, 21.26], [1.47, 5.55, 21.43], [4.83, 3.43, 21.53], [3.01, 5.77, 22.62], [4.94, 1.14, 22.7], [2.67, 2.97, 22.82], [1.88, 5.22, 24.07], [2.05, 0.59, 24.2], [1.54, 2.43, 24.27], [4.54, 4.74, 25.36], [3.08, 2.64, 25.46], [1.0, 6.12, 25.63], [0.56, 1.89, 26.54], [1.98, 4.82, 26.86], [3.59, 3.81, 26.9], [4.52, 6.35, 27.43], [1.29, 1.29, 27.95], [2.59, 2.38, 28.2], [4.17, 7.45, 7.45], [5.41, 8.59, 7.72], [4.52, 9.96, 8.28], [5.51, 12.54, 8.81], [2.29, 11.5, 8.86], [1.36, 8.03, 9.13], [3.28, 10.22, 10.1], [3.66, 7.27, 10.25], [4.56, 11.63, 10.36], [5.2, 7.46, 11.46], [4.71, 9.31, 11.5], [2.42, 11.17, 11.67], [4.07, 6.94, 12.93], [1.79, 8.77, 13.05], [1.29, 10.6, 13.13], [1.91, 6.48, 14.21], [2.82, 10.82, 14.31], [3.19, 7.85, 14.48], [5.13, 10.02, 15.44], [4.19, 6.55, 15.69], [3.34, 11.99, 15.74], [1.95, 8.09, 16.32], [5.87, 9.47, 16.87], [2.3, 10.62, 17.12], [4.37, 12.21, 18.63], [3.24, 6.9, 18.87], [2.34, 8.28, 19.42], [3.32, 10.84, 20.01], [4.92, 9.82, 20.06], [1.53, 12.81, 20.31], [1.1, 8.52, 21.26], [3.84, 12.02, 21.43], [2.38, 9.89, 21.53], [5.38, 12.23, 22.62], [2.5, 7.6, 22.7], [5.04, 9.43, 22.82], [4.25, 11.68, 24.08], [4.42, 7.05, 24.21], [3.92, 8.89, 24.27], [2.1, 11.2, 25.38], [5.45, 9.11, 25.47], [3.38, 12.59, 25.64], [2.94, 8.33, 26.56], [4.36, 11.29, 26.87], [5.96, 10.28, 26.91], [2.09, 12.83, 27.44], [3.66, 7.73, 27.97], [4.95, 8.84, 28.24], [1.73, 13.91, 7.45], [2.96, 15.05, 7.72], [2.08, 16.42, 8.28], [3.07, 19.0, 8.81], [4.66, 17.97, 8.86], [3.73, 14.49, 9.13], [5.65, 16.68, 10.1], [6.03, 13.73, 10.25], [6.93, 18.09, 10.36], [2.75, 13.93, 11.46], [2.27, 15.78, 11.5], [4.79, 17.63, 11.67], [1.62, 13.4, 12.93], [4.17, 15.23, 13.05], [3.66, 17.07, 13.13], [4.29, 12.94, 14.21], [5.2, 17.28, 14.31], [5.57, 14.31, 14.48], [2.69, 16.48, 15.44], [1.75, 13.01, 15.69], [5.72, 18.45, 15.74], [4.32, 14.55, 16.32], [3.43, 15.93, 16.87], [4.68, 17.08, 17.12], [6.74, 18.67, 18.63], [5.61, 13.37, 18.87], [4.72, 14.74, 19.42], [5.7, 17.3, 20.01], [2.48, 16.28, 20.06], [3.91, 19.27, 20.31], [3.47, 14.98, 21.26], [6.22, 18.48, 21.43], [4.75, 16.35, 21.53], [2.93, 18.69, 22.62], [4.87, 14.06, 22.7], [2.6, 15.89, 22.82], [6.63, 18.14, 24.07], [1.98, 13.51, 24.21], [6.3, 15.35, 24.28], [4.47, 17.66, 25.35], [3.01, 15.57, 25.47], [5.75, 19.06, 25.62], [5.32, 14.81, 26.57], [6.73, 17.75, 26.85], [3.52, 16.76, 26.9], [4.43, 19.28, 27.4], [6.06, 14.22, 27.98], [2.53, 15.33, 28.22], [4.72, 18.92, 40.56], [3.1, 18.92, 38.1], [1.58, 1.03, 35.7], [4.61, 18.93, 33.32], [2.91, 18.93, 30.89], [4.82, 1.03, 40.56], [3.2, 1.03, 38.1], [3.99, 2.52, 35.7], [4.72, 1.03, 33.32], [3.01, 1.03, 30.93], [4.81, 4.01, 40.56], [3.18, 4.01, 38.1], [3.97, 5.51, 35.7], [4.69, 4.03, 33.33], [2.99, 4.04, 30.87], [2.4, 2.52, 40.56], [0.78, 2.52, 38.1], [1.57, 4.02, 35.7], [2.3, 2.53, 33.32], [0.58, 2.56, 30.94], [4.79, 6.99, 40.56], [3.17, 6.99, 38.1], [3.95, 8.49, 35.7], [4.68, 7.0, 33.31], [2.98, 6.99, 30.92], [2.39, 5.5, 40.56], [0.76, 5.5, 38.1], [1.55, 7.0, 35.7], [2.27, 5.51, 33.32], [5.4, 5.5, 30.85], [4.77, 9.97, 40.56], [3.15, 9.97, 38.1], [3.94, 11.47, 35.7], [4.66, 9.98, 33.31], [2.96, 10.02, 30.9], [2.37, 8.48, 40.56], [5.57, 8.48, 38.1], [1.54, 9.98, 35.7], [2.27, 8.49, 33.31], [5.39, 8.51, 30.92], [4.76, 12.96, 40.56], [3.13, 12.96, 38.1], [3.92, 14.45, 35.7], [4.65, 12.96, 33.33], [2.94, 12.95, 30.9], [2.36, 11.46, 40.56], [5.55, 11.47, 38.1], [6.34, 12.96, 35.7], [2.24, 11.47, 33.33], [5.36, 11.49, 30.87], [4.74, 15.94, 40.56], [3.12, 15.94, 38.1], [3.9, 17.44, 35.7], [4.63, 15.96, 33.31], [2.92, 15.98, 30.88], [2.34, 14.45, 40.56], [5.54, 14.45, 38.1], [6.32, 15.95, 35.7], [2.23, 14.46, 33.31], [5.33, 14.47, 30.95], [2.32, 17.43, 40.56], [5.52, 17.43, 38.1], [6.31, 18.93, 35.7], [2.21, 17.44, 33.31], [5.32, 17.46, 30.85]], "largest_force_eV_per_A": 0.064}, "notes_on_the_results": {"known_limit": "Against measurements of liquid metals on crystals with a gap, this method's works of separation did worse than predicting no change. They are those of ideal, clean faces, and can be many times the measured ones, above all on diamond, SiC and nitrides. "}, "run_times": ["structure search with the learned potential PET-MAD and D3 (209 atoms): 567 s on 16 vCPUs (Intel Xeon).", "r²SCAN+rVV10 potentials and edges of a bulk crystal in our DFT code (24 atoms): 10 s on 16 vCPUs (AMD EPYC).", "HSE06 band edges of a bulk crystal in our DFT code (24 atoms): 25 s on 16 vCPUs (AMD EPYC).", "r²SCAN+rVV10 relaxation of a slab in our DFT code, 3 runs (65 to 209 atoms): 112 to 1,349 s each on 16 vCPUs (AMD EPYC, Intel Xeon).", "r²SCAN+rVV10 single point of a slab in our DFT code (209 atoms): 316 s on 60 vCPUs (AMD EPYC).", "r²SCAN+rVV10 single point of a slab in our DFT code, 2 runs (65 to 144 atoms): 161 to 434 s each on 16 vCPUs (Intel Xeon)."]}